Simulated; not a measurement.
{"series": "Adsorption of InMe3 on monoclinic HfO₂(-111)", "what_changes": "how the surface is ended", "about": "These values are gathered from the members' own records, and the series may have further members that aren't given here. A pair of members is compared in the methods that have both. The methods disagree on it if two put it in opposite orders, each by more than any stated margin, and it's otherwise too close to tell if one is within that margin. Signs are counted likewise. A percentage is null where the mean size is within the margin. Agreement between methods doesn't show that they're right.", "quantities": [{"quantity": "adsorption energy, in eV", "methods_and_checks": ["Plane-wave PAW DFT, with one adsorbate in a periodic slab's cell. A learned potential proposed the poses, r²SCAN+rVV10 relaxed the best, and the other functionals took its lowest structure, which they relaxed again on metals and left as it was elsewhere, so another form may be lower in them. Each value is for the lowest structure found in which the adsorbate stays whole, counted from the clean slab and the free adsorbate, and is negative for binding. A member that reacted in every start, or in effect in its lowest structure, is missing. Reactions weren't searched for and no barrier was calculated, so a member with no remark on a lower product may be only metastable too. Members can also differ in their cell, as each one's coverage shows, and unlike surfaces in their slab's thickness and in how fully they're ended."], "members": [{"member": "bare monoclinic HfO₂(-111)", "note": "0.8 per nm²; In bonded to the surface's O at 2.16 Å; its class is unchecked against measurements", "r²SCAN+rVV10": -1.58, "rev-vdW-DF2": -1.16, "RPBE-D3": -1.03, "HSE06-D3": -1.65, "ωB97M-V": -1.61}, {"member": "chlorinated monoclinic HfO₂(-111), with 2.3 terminal Cl and 6.9 bridging Cl per nm²", "note": "0.8 per nm²; In partly bonded to the surface's Cl at 2.90 Å; the search also met a lower product of a reaction, at -0.60 eV in r²SCAN+rVV10; its class is unchecked against measurements", "r²SCAN+rVV10": -0.58, "rev-vdW-DF2": -0.48, "RPBE-D3": -0.49, "HSE06-D3": -0.7, "ωB97M-V": -0.62}, {"member": "fluorinated monoclinic HfO₂(-111), with 18.3 F per nm²", "note": "0.8 per nm²; C bonded to the surface's Hf at 2.29 Å, with 1 In–C bond much stretched, with 3 Hf–F bonds of the slab opened; counted from a metastable form of the clean slab; the search also met a lower product of a reaction, at -1.41 eV in r²SCAN+rVV10; its class is unchecked against measurements; its own record has a doubt", "rev-vdW-DF2": -0.69, "RPBE-D3": -0.44, "HSE06-D3": -1.05, "ωB97M-V": -0.99}, {"member": "hydroxylated monoclinic HfO₂(-111), with 2.3 terminal OH and 2.3 bridging OH per nm²", "note": "0.8 per nm²; C bonded to the surface's Hf at 2.41 Å; its class is unchecked against measurements", "r²SCAN+rVV10": -1.47, "rev-vdW-DF2": -0.96, "RPBE-D3": -0.81, "HSE06-D3": -1.41, "ωB97M-V": -1.43}, {"member": "hydroxylated monoclinic HfO₂(-111), with 2.3 terminal OH, 2.3 bridging OH and 2.3 H₂O per nm²", "note": "0.8 per nm²; In bonded to the surface's O at 2.27 Å, with 1 Hf–O bond of the slab opened; its class is unchecked against measurements", "r²SCAN+rVV10": -1.15, "rev-vdW-DF2": -0.77, "RPBE-D3": -0.71, "HSE06-D3": -1.16, "ωB97M-V": -1.15}]}]}